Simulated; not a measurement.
{"series": "Guests at the Σ9 (114)[1-10] symmetric tilt boundary of Mo (bcc)", "what_changes": "the guest", "about": "These values are gathered from the members' own records, and the series may have further members that aren't given here. A pair of members is compared in the methods that have both. The methods disagree on it if two put it in opposite orders, each by more than any stated margin, and it's otherwise too close to tell if one is within that margin. Signs are counted likewise. A percentage is null where the mean size is within the margin. Agreement between methods doesn't show that they're right.", "quantities": [{"quantity": "segregation energy, in eV: the guest's lowest form at the boundary less its lowest in the bulk, so negative where it's bound", "methods_and_checks": [{"for": ["H", "Li", "Be", "B", "C", "N", "O", "F", "Na", "Mg", "Al", "Si", "P", "S", "Cl", "Ar", "Ca", "Sc", "Ti", "V", "Ni", "Cu", "Zn", "Ga", "Ge", "As", "Se", "Br", "Y", "Zr", "Nb", "Ru", "Rh", "Pd", "Ag", "In", "Sn", "Sb", "La", "Hf", "Ta", "W", "Re", "Ir", "Pt", "Au", "Pb", "Bi"], "about": "r²SCAN relaxations, from a learned potential's search, with the other methods as single points on those structures, scaled to their own lattices. They're at 0 K, with one guest in a small periodic cell. In our tests on 14 cases in metals, twice the area moved the lowest segregation energy by 0.04 eV on average (6% of the mean size, and at most 0.20 eV), and the change in the work of separation by 0.05 eV on average (5% of the mean size, and at most 0.39 eV). Harder searches on other potentials found a form over 0.05 eV lower, in the bulk or at the boundary, in none of 40 random cases, and on the faces in 1 of 40. This sort missed its lab check, of segregation energies in metals. Differences between guests' enthalpies in one metal were off by 0.43 eV, or 139% of their measured size. The median of three of our higher-energy boundaries stood for a polycrystal. Ours is the lowest site's energy at 0 K, while a measurement is made hot, and averages over many sites."}, {"for": ["Cr", "Mn", "Fe"], "about": "r²SCAN relaxations, from a learned potential's search, with the other methods as single points on those structures, scaled to their own lattices. They're at 0 K, with one guest in a small periodic cell. In our tests on 14 cases in metals, twice the area moved the lowest segregation energy by 0.04 eV on average (6% of the mean size, and at most 0.20 eV), and the change in the work of separation by 0.05 eV on average (5% of the mean size, and at most 0.39 eV). Harder searches on other potentials found a form over 0.05 eV lower, in the bulk or at the boundary, in none of 40 random cases, and on the faces in 1 of 40. This sort missed its lab check, of segregation energies in metals. Differences between guests' enthalpies in one metal were off by 0.43 eV, or 139% of their measured size. The median of three of our higher-energy boundaries stood for a polycrystal. Ours is the lowest site's energy at 0 K, while a measurement is made hot, and averages over many sites."}], "members": [{"member": "H", "r²SCAN": -0.89, "PBEsol": -0.96, "RPBE": -0.84}, {"member": "Li", "r²SCAN": -0.72, "PBEsol": -0.56, "RPBE": -0.61}, {"member": "Be", "r²SCAN": -1.23, "PBEsol": -1.13, "RPBE": -1.05}, {"member": "B", "r²SCAN": -3.45, "PBEsol": -3.46, "RPBE": -3.19}, {"member": "C", "r²SCAN": -2.74, "PBEsol": -2.77, "RPBE": -2.5}, {"member": "N", "r²SCAN": -2.25, "PBEsol": -2.26, "RPBE": -2.02}, {"member": "O", "r²SCAN": -2.42, "PBEsol": -2.35, "RPBE": -2.2}, {"member": "F", "r²SCAN": -2.78, "PBEsol": -2.66, "RPBE": -2.52}, {"member": "Na", "r²SCAN": -1.75, "PBEsol": -1.59, "RPBE": -1.66}, {"member": "Mg", "r²SCAN": -1.1, "PBEsol": -1.06, "RPBE": -1.07}, {"member": "Al", "r²SCAN": -0.46, "PBEsol": -0.37, "RPBE": -0.36}, {"member": "Si", "r²SCAN": -1.32, "PBEsol": -1.2, "RPBE": -1.18}, {"member": "P", "r²SCAN": -2.12, "PBEsol": -1.97, "RPBE": -1.92}, {"member": "S", "r²SCAN": -2.85, "PBEsol": -2.54, "RPBE": -2.55}, {"member": "Cl", "r²SCAN": -2.6, "PBEsol": -2.32, "RPBE": -2.23}, {"member": "Ar", "r²SCAN": -2.71, "PBEsol": -2.23, "RPBE": -2.44}, {"member": "Ca", "r²SCAN": -2.55, "PBEsol": -2.34, "RPBE": -2.42}, {"member": "Sc", "r²SCAN": -1.38, "PBEsol": -1.26, "RPBE": -1.31}, {"member": "Ti", "r²SCAN": -0.26, "PBEsol": -0.2, "RPBE": -0.26}, {"member": "V", "r²SCAN": -0.12, "PBEsol": -0.12, "RPBE": -0.06}, {"member": "Cr", "r²SCAN": -0.73, "PBEsol": -0.74, "RPBE": -0.65}, {"member": "Mn", "r²SCAN": -0.61, "PBEsol": -1.14, "RPBE": -0.82}, {"member": "Fe", "r²SCAN": -0.8, "PBEsol": -1.22, "RPBE": -0.92}, {"member": "Ni", "r²SCAN": -1.51, "PBEsol": -1.45, "RPBE": -1.28}, {"member": "Cu", "r²SCAN": -1.08, "PBEsol": -1.01, "RPBE": -0.87}, {"member": "Zn", "r²SCAN": -0.73, "PBEsol": -0.66, "RPBE": -0.56}, {"member": "Ga", "r²SCAN": -0.81, "PBEsol": -0.72, "RPBE": -0.66}, {"member": "Ge", "r²SCAN": -1.18, "PBEsol": -1.06, "RPBE": -1.02}, {"member": "As", "r²SCAN": -1.6, "PBEsol": -1.45, "RPBE": -1.41}, {"member": "Se", "r²SCAN": -1.84, "PBEsol": -1.64, "RPBE": -1.59}, {"member": "Br", "r²SCAN": -1.84, "PBEsol": -1.38, "RPBE": -1.56}, {"member": "Y", "r²SCAN": -2.62, "PBEsol": -2.44, "RPBE": -2.46}, {"member": "Zr", "r²SCAN": -1.52, "PBEsol": -1.42, "RPBE": -1.4}, {"member": "Nb", "r²SCAN": -0.55, "PBEsol": -0.51, "RPBE": -0.49}, {"member": "Ru", "r²SCAN": -1.17, "PBEsol": -1.11, "RPBE": -1.06}, {"member": "Rh", "r²SCAN": -1.34, "PBEsol": -1.27, "RPBE": -1.19}, {"member": "Pd", "r²SCAN": -1.1, "PBEsol": -1.04, "RPBE": -0.95}, {"member": "Ag", "r²SCAN": -1.36, "PBEsol": -1.25, "RPBE": -1.33}, {"member": "In", "r²SCAN": -1.45, "PBEsol": -1.41, "RPBE": -1.44}, {"member": "Sn", "r²SCAN": -1.23, "PBEsol": -1.23, "RPBE": -1.23}, {"member": "Sb", "r²SCAN": -1.09, "PBEsol": -1.1, "RPBE": -1.1}, {"member": "La", "r²SCAN": -3.15, "PBEsol": -2.87, "RPBE": -2.97}, {"member": "Hf", "r²SCAN": -1.27, "PBEsol": -1.21, "RPBE": -1.23}, {"member": "Ta", "r²SCAN": -0.4, "PBEsol": -0.41, "RPBE": -0.39}, {"member": "W", "r²SCAN": 0.01, "PBEsol": 0.01, "RPBE": 0.01}, {"member": "Re", "r²SCAN": -0.56, "PBEsol": -0.53, "RPBE": -0.53}, {"member": "Ir", "r²SCAN": -1.48, "PBEsol": -1.4, "RPBE": -1.36}, {"member": "Pt", "r²SCAN": -1.4, "PBEsol": -1.31, "RPBE": -1.25}, {"member": "Au", "r²SCAN": -1.33, "PBEsol": -1.27, "RPBE": -1.3}, {"member": "Pb", "r²SCAN": -1.9, "PBEsol": -1.87, "RPBE": -1.87}, {"member": "Bi", "r²SCAN": -1.97, "PBEsol": -1.95, "RPBE": -1.95}], "agreement": {"margin": 0.05, "PBEsol against r²SCAN": {"on_each_member's_sign": {"agree": 50, "disagree": 0, "too_close_to_tell": 1}, "on_each_pair's_order": {"agree": 1163, "disagree": 26, "too_close_to_tell": 86}, "mean_difference": 0.0765, "mean_absolute_difference_as_percent_of_the_mean_size": 8.1, "mean_absolute_difference_in_changes_between_members_as_percent_of_their_mean_size": 16.0}, "RPBE against r²SCAN": {"on_each_member's_sign": {"agree": 50, "disagree": 0, "too_close_to_tell": 1}, "on_each_pair's_order": {"agree": 1184, "disagree": 9, "too_close_to_tell": 82}, "mean_difference": 0.119, "mean_absolute_difference_as_percent_of_the_mean_size": 9.0, "mean_absolute_difference_in_changes_between_members_as_percent_of_their_mean_size": 13.3}}}, {"quantity": "change in the ideal work of separation, in eV for each guest, when the boundary is parted into two free faces, with the guest in its lowest form on or just under either face", "methods_and_checks": [{"for": ["H", "Li", "Be", "B", "C", "N", "O", "F", "Na", "Mg", "Al", "Si", "P", "S", "Cl", "Ar", "Ca", "Sc", "Ti", "V", "Ni", "Cu", "Zn", "Ga", "Ge", "As", "Se", "Br", "Y", "Zr", "Nb", "Ru", "Rh", "Pd", "Ag", "In", "Sn", "Sb", "La", "Hf", "Ta", "W", "Re", "Ir", "Pt", "Au", "Pb", "Bi"], "about": "r²SCAN relaxations, from a learned potential's search, with the other methods as single points on those structures, scaled to their own lattices. They're at 0 K, with one guest in a small periodic cell. In our tests on 14 cases in metals, twice the area moved the lowest segregation energy by 0.04 eV on average (6% of the mean size, and at most 0.20 eV), and the change in the work of separation by 0.05 eV on average (5% of the mean size, and at most 0.39 eV). Harder searches on other potentials found a form over 0.05 eV lower, in the bulk or at the boundary, in none of 40 random cases, and on the faces in 1 of 40. This sort passed its lab check, of the sign of a guest's effect on cohesion in metals. Most of those measurements are loose, and the size of the change is unchecked."}, {"for": ["Cr", "Mn", "Fe"], "about": "r²SCAN relaxations, from a learned potential's search, with the other methods as single points on those structures, scaled to their own lattices. They're at 0 K, with one guest in a small periodic cell. In our tests on 14 cases in metals, twice the area moved the lowest segregation energy by 0.04 eV on average (6% of the mean size, and at most 0.20 eV), and the change in the work of separation by 0.05 eV on average (5% of the mean size, and at most 0.39 eV). Harder searches on other potentials found a form over 0.05 eV lower, in the bulk or at the boundary, in none of 40 random cases, and on the faces in 1 of 40. This sort passed its lab check, of the sign of a guest's effect on cohesion in metals. Most of those measurements are loose, and the size of the change is unchecked."}], "members": [{"member": "H", "r²SCAN": -0.58, "PBEsol": -0.39, "RPBE": -0.56}, {"member": "Li", "r²SCAN": -1.54, "PBEsol": -1.63, "RPBE": -1.33}, {"member": "Be", "r²SCAN": -0.3, "PBEsol": -0.28, "RPBE": -0.25}, {"member": "B", "r²SCAN": 0.45, "PBEsol": 0.55, "RPBE": 0.51}, {"member": "C", "r²SCAN": 0.34, "PBEsol": 0.46, "RPBE": 0.32}, {"member": "N", "r²SCAN": -0.67, "PBEsol": -0.51, "RPBE": -0.78}, {"member": "O", "r²SCAN": -1.75, "PBEsol": -1.69, "RPBE": -1.81}, {"member": "F", "r²SCAN": -3.02, "PBEsol": -3.06, "RPBE": -3.16}, {"member": "Na", "r²SCAN": -2.48, "PBEsol": -2.67, "RPBE": -2.38}, {"member": "Mg", "r²SCAN": -0.98, "PBEsol": -1.06, "RPBE": -0.82}, {"member": "Al", "r²SCAN": -0.78, "PBEsol": -0.84, "RPBE": -0.73}, {"member": "Si", "r²SCAN": -0.47, "PBEsol": -0.43, "RPBE": -0.45}, {"member": "P", "r²SCAN": -1.06, "PBEsol": -0.87, "RPBE": -1.01}, {"member": "S", "r²SCAN": -2.14, "PBEsol": -1.86, "RPBE": -2.06}, {"member": "Cl", "r²SCAN": -4.02, "PBEsol": -3.58, "RPBE": -4.05}, {"member": "Ar", "r²SCAN": -5.92, "PBEsol": -5.7, "RPBE": -5.94}, {"member": "Ca", "r²SCAN": -1.94, "PBEsol": -2.03, "RPBE": -1.8}, {"member": "Sc", "r²SCAN": -0.15, "PBEsol": -0.23, "RPBE": -0.1}, {"member": "Ti", "r²SCAN": 0.12, "PBEsol": 0.05, "RPBE": 0.13}, {"member": "V", "r²SCAN": 0.12, "PBEsol": 0.12, "RPBE": 0.07}, {"member": "Cr", "r²SCAN": -0.03, "PBEsol": 0.74, "RPBE": 0.4}, {"member": "Mn", "r²SCAN": -0.54, "PBEsol": 0.46, "RPBE": -0.02}, {"member": "Fe", "r²SCAN": -0.06, "PBEsol": 0.45, "RPBE": 0.12}, {"member": "Ni", "r²SCAN": -0.01, "PBEsol": -0.03, "RPBE": -0.15}, {"member": "Cu", "r²SCAN": -0.59, "PBEsol": -0.6, "RPBE": -0.75}, {"member": "Zn", "r²SCAN": -1.08, "PBEsol": -1.12, "RPBE": -1.21}, {"member": "Ga", "r²SCAN": -1.11, "PBEsol": -1.13, "RPBE": -1.16}, {"member": "Ge", "r²SCAN": -1.2, "PBEsol": -1.15, "RPBE": -1.19}, {"member": "As", "r²SCAN": -1.7, "PBEsol": -1.57, "RPBE": -1.64}, {"member": "Se", "r²SCAN": -2.99, "PBEsol": -2.62, "RPBE": -2.88}, {"member": "Br", "r²SCAN": -4.85, "PBEsol": -4.44, "RPBE": -4.7}, {"member": "Y", "r²SCAN": -0.74, "PBEsol": -0.8, "RPBE": -0.61}, {"member": "Zr", "r²SCAN": 0.32, "PBEsol": 0.25, "RPBE": 0.34}, {"member": "Nb", "r²SCAN": 0.4, "PBEsol": 0.35, "RPBE": 0.38}, {"member": "Ru", "r²SCAN": 0.17, "PBEsol": 0.18, "RPBE": 0.09}, {"member": "Rh", "r²SCAN": -0.16, "PBEsol": -0.12, "RPBE": -0.25}, {"member": "Pd", "r²SCAN": -0.88, "PBEsol": -0.8, "RPBE": -1.02}, {"member": "Ag", "r²SCAN": -1.25, "PBEsol": -1.23, "RPBE": -1.32}, {"member": "In", "r²SCAN": -1.36, "PBEsol": -1.36, "RPBE": -1.31}, {"member": "Sn", "r²SCAN": -1.73, "PBEsol": -1.64, "RPBE": -1.6}, {"member": "Sb", "r²SCAN": -2.5, "PBEsol": -2.32, "RPBE": -2.31}, {"member": "La", "r²SCAN": -2.11, "PBEsol": -1.98, "RPBE": -1.89}, {"member": "Hf", "r²SCAN": 0.47, "PBEsol": 0.37, "RPBE": 0.46}, {"member": "Ta", "r²SCAN": 0.45, "PBEsol": 0.45, "RPBE": 0.44}, {"member": "W", "r²SCAN": -0.03, "PBEsol": -0.03, "RPBE": -0.02}, {"member": "Re", "r²SCAN": 0.44, "PBEsol": 0.42, "RPBE": 0.42}, {"member": "Ir", "r²SCAN": 0.27, "PBEsol": 0.29, "RPBE": 0.18}, {"member": "Pt", "r²SCAN": -0.36, "PBEsol": -0.33, "RPBE": -0.5}, {"member": "Au", "r²SCAN": -1.24, "PBEsol": -1.16, "RPBE": -1.3}, {"member": "Pb", "r²SCAN": -2.29, "PBEsol": -2.2, "RPBE": -2.2}, {"member": "Bi", "r²SCAN": -2.95, "PBEsol": -2.76, "RPBE": -2.76}], "agreement": {"margin": 0.05, "PBEsol against r²SCAN": {"on_each_member's_sign": {"agree": 45, "disagree": 2, "too_close_to_tell": 4}, "on_each_pair's_order": {"agree": 1176, "disagree": 38, "too_close_to_tell": 61}, "mean_difference": 0.0967, "mean_absolute_difference_as_percent_of_the_mean_size": 11.3, "mean_absolute_difference_in_changes_between_members_as_percent_of_their_mean_size": 13.9}, "RPBE against r²SCAN": {"on_each_member's_sign": {"agree": 46, "disagree": 1, "too_close_to_tell": 4}, "on_each_pair's_order": {"agree": 1196, "disagree": 15, "too_close_to_tell": 64}, "mean_difference": 0.0363, "mean_absolute_difference_as_percent_of_the_mean_size": 8.1, "mean_absolute_difference_in_changes_between_members_as_percent_of_their_mean_size": 9.7}}}]}